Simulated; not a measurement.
{"reaction": "SiH2I2 + SiH2 → SiH3SiHI2", "what": "Insertion in the gas: SiH2 inserts into the Si–H bond.", "about": "One reaction of two uncharged molecules in the gas. The first is a precursor for atomic layer or chemical vapour deposition, a fragment of one or the product of its earlier exchanges, and the other a co-reactant, etchant, by-product or radical that it may meet. Such reactions run where doses overlap, and are only analogues of those on a surface. The reaction was listed by rule, so the same pair may react faster in another way, and its molecules may never have been made. Each is taken as a monomer, though some, such as BH3 and many of Al's, dimerise. Formulas show which atoms are joined, and no multiple bonds.", "method": {"program": "PySCF 2.15.1, in Gaussian basis sets with density fitting. Elements beyond Kr have scalar-relativistic core potentials, and lighter ones no relativity.", "search": "The learned potential OrbMol-v2 searched each molecule's shapes, conformers and spins. It sought the path from random guesses with the bonds half made, and by drawing the free molecules together, and followed each saddle down on both sides. Isomers of one complex are taken to interconvert freely.", "structures": "The lowest few forms of each molecule and the lowest path's saddles were relaxed in ωB97X-D3(BJ), in def2-TZVP with def2-SVP on C and H. So were that path's intermediates, and the reactants' complex and the deepest one where the potential binds them by over 34 kJ/mol, in one whole spin. That functional also gave the harmonic vibrations (by finite differences), the dipoles, the Mayer bond orders and the Hirshfeld charges, whose free atoms are spherical, spin-restricted Hartree–Fock ones.", "energies": "Single points on those structures in def2-TZVPD, with no counterpoise correction. ωB97M-V is the main method, and each molecule has the spin that is lowest in it. Open shells are unrestricted, and so is a singlet saddle, pair's complex or molecule with a partly filled d shell, where ωB97X-D3(BJ) finds that lower. Those states were tested for stability only in that functional, from which the others start. The d⁰ molecules of Cr, Ru and Os were tested too, unless a doubt says otherwise, but are taken as open shells only where all four functionals prefer that by 8 kJ/mol or more, since exact exchange favours it. Other singlet molecules are restricted and untested. r²SCAN has no exact exchange, and usually puts barriers too low. Spin–orbit coupling is left out, but for the levels of free O, OH and halogen atoms, which are from separate first-order PBE0 runs in our DFT code.", "CCSD(T)": "On restricted Hartree–Fock orbitals with a frozen core, in def2-TZVPP, plus MP2's change on going to def2-QZVPP. It isn't extrapolated to a complete basis. Transition metals' outer s and p shells, and the d shells of Ga to Br and In to I, are correlated in these valence bases with no counterpoise correction, which overbinds their saddles and complexes (by up to 26 kJ/mol, or 39%, in a few tests in MP2).", "thermal_terms": "Ideal gases at 1 bar, of rigid rotors with unscaled harmonic vibrations, each in one conformer. The entropy of modes under about 100 cm⁻¹ is damped by Grimme's formula. All the methods share these terms.", "rates": "Transition-state theory from the free reactants over each saddle, with Eckart's tunnelling. That is in series with their meeting, as hard spheres 5 Å across, and with the products' parting, by detailed balance with such a meeting (or for a single product, with its falling apart at kT/h). They're forward rates, in the limit of high pressure, with any complex in a steady state. An error of 10 kJ/mol changes one eightfold at 300 °C. The shared entropies' error can be tenfold too, and isn't in the spread."}, "known_errors": ["Against measurements on small molecules, ωB97M-V missed three of our five marks. Its reaction enthalpies are off by 7 kJ/mol on average (8%) in 27 cases with no transition metal, which passed, and by 20 (24%) in 14 with one, which missed. Its 16 rates of abstraction are off threefold on average, which passed. Its 12 other rates are off twentyfold, and their changes between like cases by 106%, which missed. The worst are its only two of transition metals: Ti(NMe2)4 with NH3 is ten million times too slow, for no known reason, and Fe(CO)4 with H2, which changes spin, 20,000 times too fast. Its 20 activation energies are off by 7 kJ/mol (42%), which missed. In that order CCSD(T), which lacks that Ti case, is off by 6%, 16%, elevenfold, eightfold and 21%. Four more cases have no calculated rate. Nearly all the rates are of silanes and germanes, and none is of Mo, W, Ru, Rh or Ir, nor of an exchange between centres, a silylation, an addition to an oxo or a transfer of O.", "In 47 random cases with a rate, most of them small, a separate search from other random starts gave one over ten times higher in 1 (2%), by 300,000 times, and over ten times lower in 2.", "DFT refines only the potential's lowest saddle for a stage, unless that fails. "], "molecules": {"SiH2I2": {"spin": "singlet", "reacting_bonds": ["Si–H 1.48 Å, order 0.94"], "charges_e": ["Si +0.24"], "dipole_D": 0.84, "symmetry_number": 2}, "SiH2": {"spin": "singlet", "dipole_D": 0.27, "symmetry_number": 2}, "SiH3SiHI2": {"spin": "singlet", "reacting_bonds": ["Si–Si 2.32 Å, order 0.93", "Si–H 1.49 Å, order 0.95"], "charges_e": ["Si +0.16", "Si +0.20"], "dipole_D": 1.24, "symmetry_number": 1}}, "the_parted_bond_in_the_product": "Si–H 3.15 Å, order 0.00", "reaction_enthalpy_at_298_K_kJ_mol": {"ωB97M-V": -226.9, "PW6B95-D3(BJ)": -242.7, "PBE0-D3(BJ)": -256.5, "r²SCAN-D4": -258.7, "CCSD(T)": -233.4, "range": "31.8 kJ/mol, 13% of their mean size", "signs": "agree"}, "of_which_zero_point_kJ_mol": 14.0, "reaction_entropy_at_298_K_J_mol_K": -145.3, "ωB97M-V_reaction_free_energy_at_1_bar_kJ_mol": {"100 °C": -172.2, "200 °C": -157.0, "300 °C": -142.0, "400 °C": -127.0}, "paths": [{"whole_spin": "singlet", "tries": 64, "path": "The lowest found. A lower one may exist.", "stages": [{"no_barrier": "On the potential the free reactants can fall together into the product with no barrier. ωB97X-D3(BJ) single points at 23 places on that approach, from +1 to -275 kJ/mol over those molecules in their lowest spins, show none over 4 kJ/mol, though one between two of them wouldn't show, and that functional and basis tend to bind more than ωB97M-V does."}], "lowest_complexes_found": [{"what": "the reactants' complex", "enthalpy_over_the_free_reactants_at_298_K_kJ_mol": {"ωB97M-V": -46.0, "PW6B95-D3(BJ)": -63.0, "PBE0-D3(BJ)": -70.6, "r²SCAN-D4": -67.4, "range": "24.6 kJ/mol, 40% of their mean size", "signs": "agree"}, "entropy_at_298_K_J_mol_K": -142.1, "parting": ["Si–H 1.47 Å, order 0.94"], "forming": ["Si–Si 3.02 Å, order 0.24", "Si–H 3.12 Å, order 0.00"], "other_bonds_between_the_two": ["I–Si 2.71 Å, order 0.59"], "charge_on_the_first_reactants_atoms_e": 0.17}]}], "rates": {"no_saddle": "The methods enter only by the reaction's free energy, so their agreement says nothing of the rate's error.", "°C": [100, 200, 300, 400], "log10_rate_constant_cm3_per_molecule_and_s": {"hard spheres": [-9.4, -9.3, -9.3, -9.2]}, "ωB97M-V_log10_chance_per_collision": [0.0, 0.0, 0.0, 0.0], "ωB97M-V_limited_at_300_°C_by": "the reactants' meeting, so this is only a ceiling, and the need to line up can make the real rate far lower"}, "doubts": ["A single product has to lose its energy in collisions, so at a reactor's low pressure the rate can be far lower, or the product may fall apart in another way."], "run_times": ["search over shapes, conformers and spins, with the learned potential OrbMol-v2, 3 runs (3 to 8 atoms): 13 to 14 s each on 4 vCPUs (AMD EPYC, Intel Xeon).", "ωB97X-D3(BJ) relaxations and vibrations, and single points in four functionals, in PySCF, 2 runs (3 to 5 atoms): 13 to 118 s each on 4 vCPUs (AMD EPYC).", "ωB97X-D3(BJ) relaxations and vibrations, and single points in four functionals, in PySCF (8 atoms): 258 s on 8 vCPUs (AMD EPYC).", "search for a reaction's path, with the learned potential OrbMol-v2 (8 atoms): 120 s on 16 vCPUs (AMD EPYC).", "ωB97X-D3(BJ) single points along a path, in PySCF (8 atoms): 133 s on 8 vCPUs (Intel Xeon).", "ωB97X-D3(BJ) relaxation of a complex, its vibrations, and single points in four functionals, in PySCF (8 atoms): 218 s on 8 vCPUs (AMD EPYC).", "CCSD(T) in a triple-zeta basis, and MP2 in that and a quadruple-zeta one, in PySCF, 2 runs (5 to 8 atoms): 122 to 386 s each on 8 vCPUs (AMD EPYC).", "CCSD(T) in a triple-zeta basis, and MP2 in that and a quadruple-zeta one, in PySCF (3 atoms): 7 s on 4 vCPUs (AMD EPYC)."]}